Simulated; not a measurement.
{"material": "R-3 ZnPtF₆(01-12) on R-3m KLuS₂(10-14)", "family": "junctions of semiconductors and insulators", "design": {"substrate": "KLuS2", "film": "ZnPtF6", "fit": 1}, "method": "One abrupt interface between two stoichiometric slabs in vacuum, at 0 K, with the film strained to the substrate. Indices are on the axes of each space group's standard setting. Each crystal was relaxed beforehand in r²SCAN+rVV10 in VASP. The learned potential PET-MAD ranked its faces and endings, and with D3 chose the arrangement, and but for magnetic metals and some other magnets set the film's thinning and inner displacements and each slab's far face, which DFT holds as they are. r²SCAN+rVV10 in our DFT code (PAW, 480 eV, dipole correction) relaxed up to 6 Å on each side of the interface, and the same atoms of each slab alone, for up to three pairs of endings. The values are those of the pair with the highest work of separation less the cost of its two cuts, which is the potential's less what the bare slabs gain in DFT. Band edges are those of the unstrained bulk crystals in HSE06, plus any spin–orbit shift from r²SCAN in VASP, lined up by the atoms' potentials in each slab's middle, and followed to the interface along any field there.", "check_against_measurements": {"summary": "The valence offsets were compared with published measurements on 103 pairs, whatever face was measured, and the conduction offsets on 40, many of them derived from measured gaps. They were 0.91 and 0.93 eV off (root mean square). Half of the valence offsets were within 0.38 eV, but 19 missed by over 1 eV, and the worst by 3.9 eV. Sorted afterwards, those with a face that is said to be made neutral by a partly filled plane, or with a warning of a field, did no better than predicting no change, and those with a gap of over 6 eV were about 1.2 eV off. The work and the dipole are unchecked. About a fifth of the library was added after this comparison: most of its magnets, ordered alloys and semimetals, every crystal of over 24 atoms, and those with Pr, Nd or a noble gas.", "properties": {"valence offset": {"bar": "missed, with a mean error in a change of 0.92 eV, against a bar of 0.35 and 1.76 for predicting no change", "least_change_taken_as_resolved": "0.95 eV"}, "conduction offset": {"bar": "missed, with a mean error in a change of 0.70 eV, against a bar of 0.35 and 1.42 for predicting no change", "least_change_taken_as_resolved": "0.95 eV"}}}, "known_limit": "Where our DFT code holds a lanthanide's 4f shell in the core, it uses pslibrary's PAW files with an added f projector. That projector was set by agreement with VASP, so a repeat in VASP isn't wholly independent. Our DFT code often warns that a k-mesh, which is shifted off Γ, lacks the crystal's symmetry. For 107 bulk crystals with that warning, the HSE06 gaps were within 0.1 eV of VASP's. Its effect on the slabs is untested.", "warnings": ["The 4f electrons of Lu are held in the core, as for a trivalent atom, by pslibrary's PAW files with an added f projector that was set by agreement with VASP.", "Nothing tests how far the two crystals would react in time, or whether this interface could be grown. Other faces, endings or oxygen contents can give very different values."], "caution": "Some of these results are doubtful; see the notes after them.", "substrate": {"formula": "KLuS2", "space_group": "R-3m", "lattice_lengths_A": [3.928, 3.928, 21.756], "face": "(10-14)", "cells_in_the_ending": 1, "outer_planes_before_relaxing": "KLuS, S at 0.4 Å, KLuS at 3.0 Å", "on_the_relaxed_bare_face": "each element's outermost atom lies at a depth of 0.0 Å for K, 0.0 Å for S and 0.5 Å for Lu", "hse06_gap_eV": 3.28, "r2scan_rvv10_gap_without_spin_orbit_coupling_eV": 2.74, "spin_orbit_coupling_included": true, "bare_ionisation_energy_eV": 5.31, "bare_electron_affinity_eV": 2.03}, "film": {"formula": "ZnPtF6", "space_group": "R-3", "lattice_lengths_A": [4.885, 4.885, 13.763], "face": "(01-12)", "cells_in_the_ending": 1, "outer_planes_before_relaxing": "F, F₂ at 1.2 Å, ZnPt at 1.8 Å, F₂ at 2.4 Å (the cut goes through a plane of F₂, and leaves it partly filled, with F)", "on_the_relaxed_bare_face": "each element's outermost atom lies at a depth of 0.0 Å for F, 1.7 Å for Pt and 1.9 Å for Zn", "note": "The lattice lengths are the unstrained crystal's, and the bare levels the strained film's.", "hse06_gap_eV": 4.27, "r2scan_rvv10_gap_without_spin_orbit_coupling_eV": 2.73, "spin_orbit_coupling_included": true, "bare_ionisation_energy_eV": 10.26, "bare_electron_affinity_eV": 5.99}, "fit": "4 cells of ZnPtF₆(01-12) on 3 of KLuS₂(10-14), with [2-1-10] along [3-2-1-1], in 100.8 Å² and 244 atoms; the film is strained by −0.3% and −3.9% in the plane and +1.3% along its normal", "values": {"valence_offset_eV": -3.48, "conduction_offset_eV": -2.49, "work_of_separation_J_per_m2": 0.42, "shortest_distance_across_A": 2.26, "interface_dipole_eV": 1.46, "alignment": "staggered (type II), with the lower conduction edge in ZnPtF₆ and the higher valence edge in KLuS₂"}, "standard_errors": {"valence_offset_eV": 0.2, "conduction_offset_eV": 0.2, "interface_dipole_eV": 0.2}, "definitions": {"valence_offset_eV": "The film's valence edge less the substrate's.", "conduction_offset_eV": "The film's conduction edge less the substrate's.", "work_of_separation_J_per_m2": "The energy to part the interface into two relaxed slabs, with the film still strained.", "shortest_distance_across_A": "The shortest distance between an atom of the substrate and one of the film.", "interface_dipole_eV": "How far joining raises the film's levels against the substrate's, from where a common vacuum level puts them.", "standard_errors": "Rough allowances for tied endings, a field in a slab, charge in r²SCAN's bands or a semimetal's gap on the k-mesh. They aren't statistical, and leave out the method's own error."}, "search": ["the learned potential PET-MAD, with D3's dispersion, relaxed 32 placings, and has a work of separation of 0.91 J/m² for this one", "KLuS₂ ends, before relaxing and in one cell of its face, in KLuS, S at 0.4 Å, KLuS at 3.0 Å", "ZnPtF₆ ends, before relaxing and in one cell of its face, in F, F₂ at 1.2 Å, ZnPt at 1.8 Å, F₂ at 2.4 Å (the cut goes through a plane of F₂, and leaves it partly filled, with F)"], "other_endings": [], "bonding": "shortest distance across 2.26 Å (F–Lu, the film's atom first); contacts within 1.17 times their covalent radii and 0.7 Å of both atoms' shortest: F–Lu 2.0 per nm² at 2.26–2.27 Å, F–K 5.0 per nm² at 2.63–3.02 Å", "structure": {"cell_A": [[3.928, 8.554, 0.0], [-7.856, 8.554, 0.0], [0.0, 0.0, 51.2]], "symbols": "S K Lu S S K Lu S S K Lu S S K Lu S S K Lu S S K Lu S S K Lu S S K Lu S S K Lu S S K Lu S S K Lu S S K Lu S S K Lu S S K Lu S S K Lu S S K Lu S S K Lu S S K Lu S S K Lu S S K Lu S S K Lu S F F F Zn Pt F F F F F F Zn Pt F F F F F F Zn Pt F F F F F F Zn Pt F F F F F F Zn Pt F F F F F F Zn Pt F F F F F F Zn Pt F F F F F F Zn Pt F F F F F F Zn Pt F F F F F F Zn Pt F F F F F F Zn Pt F F F F F F Zn Pt F F F F F F Zn Pt F F F F F F Zn Pt F F F F F F Zn Pt F F F F F F Zn Pt F F F F F F Zn Pt F F F F F F Zn Pt F F F F F F Zn Pt F F F F F F Zn Pt F F F", "substrate_atoms": 84, "positions_from_the_learned_potential_A": [[-1.96, 8.71, 6.57], [-3.92, 6.21, 6.57], [0.0, 10.4, 6.99], [-1.96, 12.28, 6.94], [0.0, 10.51, 9.56], [-5.89, 8.04, 9.62], [-1.96, 12.39, 9.63], [-3.93, 5.65, 9.81], [-1.96, 12.34, 12.34], [-0.0, 9.89, 12.53], [-3.93, 5.62, 12.53], [-5.89, 7.45, 12.72], [-3.93, 5.59, 15.22], [-1.96, 11.7, 15.42], [-5.89, 7.42, 15.42], [-0.0, 9.25, 15.61], [-5.89, 7.39, 18.11], [-3.93, 4.95, 18.3], [-0.0, 9.22, 18.3], [-1.96, 11.05, 18.49], [0.02, 9.14, 20.94], [-5.93, 6.76, 21.29], [-1.98, 10.95, 21.23], [-0.01, 12.83, 21.23], [-1.86, 10.9, 23.82], [-3.95, 8.61, 24.8], [-3.91, 12.7, 24.12], [-2.0, 14.46, 24.16], [-5.89, 8.71, 6.57], [-3.92, 14.77, 6.57], [-3.93, 10.4, 6.99], [-5.89, 12.28, 6.94], [-3.93, 10.51, 9.56], [1.97, 8.04, 9.62], [-5.89, 12.39, 9.63], [-3.93, 14.2, 9.81], [-5.89, 12.34, 12.34], [-3.93, 9.89, 12.53], [-3.93, 14.17, 12.53], [1.96, 7.45, 12.72], [-3.93, 14.14, 15.22], [-5.89, 11.7, 15.42], [1.96, 7.42, 15.42], [-3.93, 9.25, 15.61], [1.96, 7.39, 18.11], [-3.93, 13.5, 18.3], [-3.93, 9.22, 18.3], [-5.89, 11.05, 18.49], [-3.94, 9.14, 20.95], [2.0, 6.74, 21.37], [-5.91, 10.99, 21.27], [-3.93, 12.78, 21.36], [-5.99, 10.93, 23.89], [-3.95, 16.94, 25.07], [-0.04, 4.36, 24.07], [2.04, 5.95, 24.31], [1.97, 8.71, 6.57], [0.01, 6.21, 6.57], [0.0, 1.85, 6.99], [-1.96, 3.73, 6.94], [0.0, 1.95, 9.56], [-1.96, 8.04, 9.62], [-1.96, 3.83, 9.63], [0.0, 5.65, 9.81], [-1.96, 3.78, 12.34], [-0.0, 1.34, 12.53], [-0.0, 5.62, 12.53], [-1.96, 7.45, 12.72], [-0.0, 5.59, 15.22], [-1.96, 3.14, 15.42], [-1.96, 7.42, 15.42], [-0.0, 0.7, 15.61], [-1.96, 7.39, 18.11], [-0.0, 4.95, 18.3], [-0.0, 0.67, 18.3], [-1.96, 2.5, 18.49], [-0.01, 0.6, 20.94], [-1.96, 6.77, 21.21], [-1.94, 2.43, 21.23], [0.01, 4.3, 21.33], [-1.97, 2.49, 23.83], [0.03, 8.49, 24.64], [-3.92, 4.33, 23.81], [-2.07, 6.12, 24.11], [-4.3, 15.77, 44.63], [0.23, 11.15, 43.49], [2.37, 9.39, 43.56], [-1.88, 2.59, 42.72], [3.58, 8.01, 42.92], [-0.1, 8.77, 42.3], [2.02, 6.99, 42.36], [3.6, 8.82, 41.1], [1.49, 10.57, 40.93], [1.15, 8.17, 39.8], [-4.58, 14.9, 39.81], [3.07, 8.23, 39.22], [-2.35, 2.86, 39.18], [-1.08, 1.54, 38.57], [0.07, 10.36, 38.59], [-0.31, 7.93, 37.41], [2.54, 7.63, 37.32], [0.2, 0.91, 36.15], [1.35, 9.74, 36.14], [-2.79, 3.07, 35.54], [2.62, 8.4, 35.54], [-3.97, 15.63, 34.92], [1.1, 7.35, 34.94], [2.69, 9.19, 33.76], [0.63, 11.02, 33.67], [0.25, 8.58, 32.5], [2.39, 6.72, 32.49], [2.16, 8.59, 31.9], [0.71, 11.8, 31.9], [1.95, 10.45, 31.25], [-7.71, 8.65, 31.26], [-1.18, 8.37, 30.13], [1.52, 8.0, 29.97], [-0.84, 1.26, 28.76], [0.25, 10.18, 28.69], [0.12, 12.17, 28.45], [1.54, 8.81, 28.17], [2.81, 7.44, 27.55], [-0.06, 7.84, 27.5], [1.67, 9.52, 26.38], [-6.27, 11.49, 44.63], [-1.73, 6.87, 43.49], [0.41, 5.12, 43.56], [0.08, 6.86, 42.72], [1.62, 3.73, 42.92], [-2.06, 4.5, 42.3], [0.05, 2.72, 42.36], [1.64, 4.55, 41.1], [-0.48, 6.29, 40.93], [-0.82, 3.89, 39.8], [-6.54, 10.63, 39.81], [1.11, 3.96, 39.22], [-0.38, 7.14, 39.18], [0.89, 5.82, 38.57], [-1.9, 6.09, 38.59], [-2.28, 3.65, 37.41], [0.57, 3.35, 37.32], [2.16, 5.19, 36.15], [-0.61, 5.47, 36.14], [-0.82, 7.34, 35.54], [0.65, 4.12, 35.54], [-5.93, 11.35, 34.92], [-0.86, 3.07, 34.94], [0.73, 4.91, 33.76], [-1.34, 6.75, 33.67], [-1.71, 4.31, 32.5], [0.43, 2.45, 32.49], [0.2, 4.32, 31.91], [-1.26, 7.52, 31.9], [-0.02, 6.16, 31.25], [-5.75, 12.93, 31.24], [-3.09, 4.1, 30.14], [-0.39, 3.77, 29.92], [1.13, 5.51, 28.56], [-1.65, 5.88, 28.59], [-1.84, 7.85, 28.41], [-0.43, 4.43, 28.09], [0.76, 2.98, 27.49], [-2.03, 3.44, 27.56], [-0.36, 4.98, 26.21], [-1.36, 9.36, 44.63], [-4.68, 13.29, 43.49], [-2.54, 11.53, 43.56], [-2.86, 13.28, 42.72], [-1.33, 10.15, 42.92], [-5.01, 10.91, 42.3], [-2.89, 9.13, 42.36], [-1.31, 10.96, 41.1], [-3.42, 12.71, 40.93], [-3.76, 10.31, 39.8], [-1.63, 8.49, 39.81], [-1.84, 10.37, 39.22], [-3.33, 13.56, 39.18], [-2.06, 12.23, 38.57], [-4.84, 12.5, 38.59], [-5.22, 10.07, 37.41], [-2.37, 9.77, 37.32], [-0.78, 11.6, 36.15], [-3.56, 11.88, 36.14], [-3.77, 13.76, 35.54], [-2.29, 10.54, 35.54], [-1.02, 9.21, 34.92], [-3.81, 9.48, 34.94], [-2.22, 11.33, 33.76], [-4.28, 13.16, 33.67], [-4.66, 10.72, 32.5], [-2.52, 8.86, 32.49], [-2.73, 10.73, 31.92], [-4.21, 13.94, 31.9], [-2.98, 12.56, 31.23], [-0.84, 10.8, 31.24], [-6.04, 10.55, 30.17], [-3.19, 10.11, 29.7], [-1.82, 11.98, 28.4], [-4.59, 12.29, 28.72], [-4.8, 14.22, 28.44], [-3.41, 10.94, 27.97], [-2.29, 9.47, 27.23], [-5.01, 9.92, 27.51], [-3.71, 11.85, 26.21], [-3.32, 5.08, 44.63], [-6.64, 9.01, 43.49], [-4.5, 7.26, 43.56], [-4.83, 9.0, 42.72], [-3.29, 5.87, 42.92], [-3.04, 15.19, 42.3], [-0.93, 13.41, 42.36], [-3.28, 6.69, 41.1], [-5.39, 8.43, 40.93], [-1.8, 14.59, 39.8], [-3.59, 4.21, 39.81], [-3.8, 6.09, 39.22], [-5.29, 9.28, 39.18], [-4.02, 7.96, 38.57], [-6.81, 8.22, 38.59], [-3.26, 14.35, 37.41], [-4.34, 5.49, 37.32], [-2.75, 7.33, 36.15], [-5.52, 7.6, 36.14], [-5.73, 9.48, 35.54], [-4.26, 6.26, 35.54], [-2.98, 4.94, 34.92], [-1.84, 13.76, 34.94], [-4.18, 7.05, 33.76], [-6.25, 8.89, 33.67], [-2.69, 15.0, 32.5], [-0.56, 13.14, 32.49], [-4.7, 6.45, 31.9], [-6.17, 9.66, 31.91], [-4.92, 8.31, 31.25], [-2.8, 6.5, 31.25], [-4.12, 14.79, 30.14], [-5.17, 5.73, 29.87], [-3.78, 7.7, 28.64], [-6.56, 8.0, 28.92], [-6.74, 9.9, 28.52], [-5.37, 6.67, 28.15], [-4.17, 5.29, 27.38], [-3.02, 14.22, 27.58], [-5.63, 7.68, 26.52]], "relaxed_positions_A": [[-1.96, 8.71, 6.57], [-3.92, 6.21, 6.57], [0.0, 10.4, 6.99], [-1.96, 12.28, 6.94], [0.0, 10.51, 9.56], [-5.89, 8.04, 9.62], [-1.96, 12.39, 9.63], [-3.93, 5.65, 9.81], [-1.96, 12.34, 12.34], [0.0, 9.89, 12.53], [-3.93, 5.62, 12.53], [-5.89, 7.45, 12.72], [-3.93, 5.59, 15.22], [-1.96, 11.7, 15.42], [-5.89, 7.42, 15.42], [0.0, 9.25, 15.61], [-5.89, 7.39, 18.11], [-3.93, 4.95, 18.3], [0.0, 9.22, 18.3], [-1.96, 11.05, 18.49], [0.04, 9.18, 21.0], [-5.91, 6.77, 21.21], [-1.96, 10.96, 21.19], [0.01, 12.84, 21.25], [-1.82, 10.96, 23.84], [-3.95, 8.61, 24.51], [-3.88, 12.69, 24.1], [-1.98, 14.49, 24.14], [-5.89, 8.71, 6.57], [-3.92, 14.77, 6.57], [-3.93, 10.4, 6.99], [-5.89, 12.28, 6.94], [-3.93, 10.51, 9.56], [1.97, 8.04, 9.62], [-5.89, 12.39, 9.63], [-3.93, 14.2, 9.81], [-5.89, 12.34, 12.34], [-3.93, 9.89, 12.53], [-3.93, 14.17, 12.53], [1.96, 7.45, 12.72], [-3.93, 14.14, 15.22], [-5.89, 11.7, 15.42], [1.96, 7.42, 15.42], [-3.93, 9.25, 15.61], [1.96, 7.39, 18.11], [-3.93, 13.5, 18.3], [-3.93, 9.22, 18.3], [-5.89, 11.05, 18.49], [-3.93, 9.18, 21.0], [2.02, 6.76, 21.35], [-5.9, 10.99, 21.23], [-3.92, 12.78, 21.42], [-5.97, 10.98, 23.91], [-3.93, 17.05, 24.75], [0.01, 4.37, 24.03], [2.09, 5.94, 24.47], [1.97, 8.71, 6.57], [0.01, 6.21, 6.57], [0.0, 1.85, 6.99], [-1.96, 3.73, 6.94], [0.0, 1.95, 9.56], [-1.96, 8.04, 9.62], [-1.96, 3.83, 9.63], [0.0, 5.65, 9.81], [-1.96, 3.78, 12.34], [0.0, 1.34, 12.53], [0.0, 5.62, 12.53], [-1.96, 7.45, 12.72], [0.0, 5.59, 15.22], [-1.96, 3.14, 15.42], [-1.96, 7.42, 15.42], [0.0, 0.7, 15.61], [-1.96, 7.39, 18.11], [0.0, 4.95, 18.3], [0.0, 0.67, 18.3], [-1.96, 2.5, 18.49], [0.0, 0.63, 21.0], [-1.94, 6.79, 21.16], [-1.93, 2.44, 21.18], [0.03, 4.32, 21.37], [-1.94, 2.54, 23.86], [0.07, 8.54, 24.47], [-3.9, 4.34, 23.79], [-2.03, 6.15, 24.12], [-4.39, 15.79, 44.48], [0.14, 11.17, 43.33], [2.28, 9.41, 43.41], [-1.97, 2.6, 42.57], [3.49, 8.02, 42.76], [-0.19, 8.79, 42.14], [1.93, 7.01, 42.2], [3.51, 8.84, 40.94], [1.4, 10.58, 40.77], [1.06, 8.19, 39.65], [-4.67, 14.92, 39.66], [2.98, 8.25, 39.07], [-2.44, 2.88, 39.02], [-1.17, 1.56, 38.41], [-0.02, 10.38, 38.43], [-0.4, 7.95, 37.26], [2.45, 7.64, 37.17], [0.11, 0.93, 35.99], [1.26, 9.76, 35.99], [-2.88, 3.08, 35.39], [2.53, 8.42, 35.38], [-4.06, 15.65, 34.76], [1.01, 7.36, 34.78], [2.6, 9.21, 33.61], [0.54, 11.04, 33.52], [0.16, 8.6, 32.34], [2.3, 6.74, 32.34], [2.07, 8.6, 31.71], [0.62, 11.82, 31.75], [1.87, 10.48, 31.13], [-7.78, 8.66, 31.15], [-1.26, 8.37, 29.99], [1.48, 8.03, 29.87], [-0.8, 1.27, 28.68], [0.23, 10.18, 28.57], [0.11, 12.12, 28.24], [1.56, 8.81, 28.04], [2.87, 7.48, 27.43], [-0.04, 7.83, 27.34], [1.72, 9.53, 26.27], [-6.36, 11.51, 44.48], [-1.82, 6.89, 43.33], [0.32, 5.13, 43.41], [-0.01, 6.88, 42.57], [1.53, 3.75, 42.76], [-2.15, 4.51, 42.14], [-0.04, 2.73, 42.2], [1.55, 4.56, 40.94], [-0.57, 6.31, 40.77], [-0.91, 3.91, 39.65], [-6.63, 10.64, 39.66], [1.02, 3.97, 39.07], [-0.47, 7.16, 39.02], [0.8, 5.83, 38.41], [-1.99, 6.1, 38.43], [-2.37, 3.67, 37.26], [0.48, 3.37, 37.17], [2.07, 5.2, 35.99], [-0.7, 5.48, 35.99], [-0.91, 7.36, 35.39], [0.56, 4.14, 35.38], [-6.02, 11.37, 34.76], [-0.95, 3.09, 34.78], [0.64, 4.93, 33.61], [-1.43, 6.76, 33.52], [-1.8, 4.32, 32.34], [0.34, 2.46, 32.34], [0.11, 4.33, 31.72], [-1.35, 7.55, 31.75], [-0.1, 6.2, 31.13], [-5.83, 12.94, 31.14], [-3.18, 4.1, 30.0], [-0.41, 3.77, 29.86], [1.12, 5.55, 28.46], [-1.64, 5.9, 28.55], [-1.82, 7.83, 28.18], [-0.44, 4.45, 27.99], [0.75, 3.02, 27.33], [-2.03, 3.43, 27.47], [-0.47, 5.05, 26.14], [-1.45, 9.37, 44.48], [-4.77, 13.31, 43.33], [-2.63, 11.55, 43.41], [-2.95, 13.3, 42.57], [-1.42, 10.16, 42.76], [-5.1, 10.93, 42.14], [-2.98, 9.15, 42.2], [-1.4, 10.98, 40.94], [-3.51, 12.72, 40.77], [-3.85, 10.33, 39.65], [-1.72, 8.51, 39.66], [-1.93, 10.39, 39.07], [-3.42, 13.57, 39.02], [-2.15, 12.25, 38.41], [-4.93, 12.52, 38.43], [-5.31, 10.09, 37.26], [-2.46, 9.78, 37.17], [-0.87, 11.62, 35.99], [-3.65, 11.9, 35.99], [-3.86, 13.77, 35.39], [-2.38, 10.56, 35.38], [-1.11, 9.23, 34.76], [-3.9, 9.5, 34.78], [-2.31, 11.35, 33.61], [-4.37, 13.18, 33.52], [-4.75, 10.74, 32.34], [-2.61, 8.88, 32.34], [-2.84, 10.73, 31.68], [-4.3, 13.96, 31.74], [-3.05, 12.61, 31.12], [-0.91, 10.8, 31.12], [-6.13, 10.55, 30.03], [-3.28, 10.16, 29.72], [-1.8, 12.0, 28.43], [-4.65, 12.36, 28.66], [-4.82, 14.22, 28.14], [-3.42, 10.97, 27.93], [-2.26, 9.47, 27.18], [-5.01, 9.93, 27.41], [-3.64, 11.89, 26.2], [-3.41, 5.1, 44.48], [-6.73, 9.03, 43.33], [-4.6, 7.27, 43.41], [-4.92, 9.02, 42.57], [-3.38, 5.89, 42.76], [-3.13, 15.21, 42.14], [-1.02, 13.43, 42.2], [-3.37, 6.7, 40.94], [-5.48, 8.45, 40.77], [-1.89, 14.6, 39.65], [-3.68, 4.23, 39.66], [-3.89, 6.11, 39.07], [-5.38, 9.3, 39.02], [-4.11, 7.97, 38.41], [-6.9, 8.24, 38.43], [-3.35, 14.36, 37.26], [-4.43, 5.51, 37.17], [-2.84, 7.34, 35.99], [-5.61, 7.62, 35.99], [-5.82, 9.5, 35.39], [-4.35, 6.28, 35.38], [-3.07, 4.95, 34.76], [-1.93, 13.78, 34.78], [-4.27, 7.07, 33.61], [-6.34, 8.9, 33.52], [-2.78, 15.02, 32.34], [-0.65, 13.16, 32.34], [-4.8, 6.46, 31.71], [-6.25, 9.69, 31.76], [-4.99, 8.35, 31.14], [-2.87, 6.52, 31.13], [-4.23, 14.78, 29.98], [-5.25, 5.79, 29.83], [-3.74, 7.69, 28.61], [-6.53, 8.04, 28.81], [-6.75, 9.92, 28.3], [-5.33, 6.69, 28.07], [-4.14, 5.3, 27.32], [-2.98, 14.23, 27.47], [-5.48, 7.65, 26.42]], "largest_force_eV_per_A": 0.079}, "notes_on_the_results": {"warnings": ["ZnPtF₆'s bare levels, and so the dipole, are those of its partly filled plane, and may be far from a real surface's. So may the line-up, where the crystals hardly bond.", "In r²SCAN's narrower gaps the two crystals' bands overlap, so charge that passes between them may make the offsets too small."]}, "run_times": ["structure search with the learned potential PET-MAD and D3 (244 atoms): 946 s on 16 vCPUs (AMD EPYC).", "r²SCAN+rVV10 potentials and edges of a bulk crystal in our DFT code (4 atoms): 3 s on 16 vCPUs (AMD EPYC).", "HSE06 band edges of a bulk crystal in our DFT code (4 atoms): 24 s on 16 vCPUs (AMD EPYC).", "r²SCAN+rVV10 potentials and edges of a bulk crystal in our DFT code (8 atoms): 7 s on 16 vCPUs (AMD EPYC).", "HSE06 band edges of a bulk crystal in our DFT code (8 atoms): 16 s on 16 vCPUs (Intel Xeon).", "r²SCAN+rVV10 relaxation of a slab in our DFT code, 4 runs (84 to 244 atoms): 113 to 4,311 s each on 16 vCPUs (AMD EPYC, Intel Xeon).", "r²SCAN+rVV10 single point of a slab in our DFT code (244 atoms): 1,200 s on 60 vCPUs (Intel Xeon).", "r²SCAN+rVV10 single point of a slab in our DFT code (84 atoms): 224 s on 16 vCPUs (Intel Xeon).", "r²SCAN+rVV10 relaxation of a slab in our DFT code (160 atoms): 160 s on 16 vCPUs (AMD EPYC).", "r²SCAN+rVV10 single point of a slab in our DFT code (160 atoms): 107 s on 16 vCPUs (AMD EPYC)."]}